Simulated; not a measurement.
{"material": "Pnnm FeSe₂(101) on Fd-3m ZnGa₂O₄(100)", "family": "junctions of semiconductors and insulators", "design": {"substrate": "ZnGa2O4", "film": "FeSe2", "fit": 1}, "method": "One abrupt interface between two stoichiometric slabs in vacuum, at 0 K, with the film strained to the substrate. Indices are on the axes of each space group's standard setting. Each crystal was relaxed beforehand in r²SCAN+rVV10 in VASP. The learned potential PET-MAD ranked its faces and endings, and with D3 chose the arrangement, and but for magnetic metals and some other magnets set the film's thinning and inner displacements and each slab's far face, which DFT holds as they are. r²SCAN+rVV10 in our DFT code (PAW, 480 eV, dipole correction) relaxed up to 6 Å on each side of the interface, and the same atoms of each slab alone, for up to three pairs of endings. The values are those of the pair with the highest work of separation less the cost of its two cuts, which is the potential's less what the bare slabs gain in DFT. That pair's bare substrate is then looked up in a table, made once beforehand, of the slabs that this library's calculations relaxed for the same cut of that face. The lowest in the same cell and on the same k-mesh is taken, unless one on another mesh, or in a smaller cell that tiles this one, is clearly lower. Any with more paired anions is passed over. The table's slab is run as it stands, in this cell and on this k-mesh, and here it's 0.52 J/m² lower than the search's own. So the work of separation, the substrate's bare levels and the dipole are that slab's. The bare film is the search's own, and may not be its lowest. The field that carries the joined cell's band edges to the interface is still fitted with the search's own slab. Band edges are those of the unstrained bulk crystals in HSE06, plus any spin–orbit shift, lined up by the atoms' potentials in each slab's middle, and followed to the interface along any field there. The spin–orbit shifts of ZnGa₂O₄ and FeSe₂ are from r²SCAN in VASP. For ZnGa₂O₄, VASP's first run ended with a residual of over 0.02 in its density, so the shifts are a second's, which left the kinetic energy's density unmixed.", "check_against_measurements": {"summary": "The valence offsets were compared with published measurements on 103 pairs, whatever face was measured, and the conduction offsets on 40, many of them derived from measured gaps. They were 0.91 and 0.93 eV off (root mean square). Half of the valence offsets were within 0.38 eV, but 19 missed by over 1 eV, and the worst by 3.9 eV. Sorted afterwards, those with a face that is said to be made neutral by a partly filled plane, or with a warning of a field, did no better than predicting no change, and those with a gap of over 6 eV were about 1.2 eV off. The work and the dipole are unchecked. About a fifth of the library was added after this comparison: most of its magnets, ordered alloys and semimetals, every crystal of over 24 atoms, and those with Pr, Nd or a noble gas.", "properties": {"valence offset": {"bar": "missed, with a mean error in a change of 0.92 eV, against a bar of 0.35 and 1.76 for predicting no change", "least_change_taken_as_resolved": "0.95 eV"}, "conduction offset": {"bar": "missed, with a mean error in a change of 0.70 eV, against a bar of 0.35 and 1.42 for predicting no change", "least_change_taken_as_resolved": "0.95 eV"}}}, "known_limit": "Our DFT code often warns that a k-mesh, which is shifted off Γ, lacks the crystal's symmetry. For 107 bulk crystals with that warning, the HSE06 gaps were within 0.1 eV of VASP's. Its effect on the slabs is untested.", "warnings": ["Nothing tests how far the two crystals would react in time, or whether this interface could be grown. Other faces, endings or oxygen contents can give very different values."], "caution": "Some of these results are doubtful; see the notes after them.", "substrate": {"formula": "ZnGa2O4", "space_group": "Fd-3m", "lattice_lengths_A": [8.322, 8.322, 8.322], "face": "(100)", "cells_in_the_ending": 1, "outer_planes_before_relaxing": "GaO₂, Zn at 1.1 Å, Ga₂O₄ at 2.2 Å (the cut goes through a plane of Ga₂O₄, and leaves it partly filled, with GaO₂)", "on_the_relaxed_bare_face": "each element's outermost atom lies at a depth of 0.0 Å for O, 1.1 Å for Ga and 1.4 Å for Zn", "hse06_gap_eV": 4.41, "r2scan_rvv10_gap_without_spin_orbit_coupling_eV": 3.2, "spin_orbit_coupling_included": true, "bare_ionisation_energy_eV": 8.93, "bare_electron_affinity_eV": 4.51}, "film": {"formula": "FeSe2", "space_group": "Pnnm", "lattice_lengths_A": [4.77, 5.745, 3.572], "face": "(101)", "cells_in_the_ending": 1, "outer_planes_before_relaxing": "Se₂, Fe₂ at 0.6 Å, Se₂ at 1.2 Å, Se₂ at 2.9 Å", "on_the_relaxed_bare_face": "each element's outermost atom lies at a depth of 0.0 Å for Se and 0.7 Å for Fe", "note": "The lattice lengths are the unstrained crystal's, and the bare levels the strained film's.", "hse06_gap_eV": 1.55, "r2scan_rvv10_gap_without_spin_orbit_coupling_eV": 0.79, "spin_orbit_coupling_included": true, "bare_ionisation_energy_eV": 5.48, "bare_electron_affinity_eV": 3.93}, "fit": "1 cell of FeSe₂(101) on 1 of ZnGa₂O₄(100), with [010] along [011], in 34.6 Å² and 111 atoms; the film is strained by +2.4% and −1.2% in the plane and +0.0% along its normal", "values": {"valence_offset_eV": null, "conduction_offset_eV": null, "work_of_separation_J_per_m2": null, "shortest_distance_across_A": null, "interface_dipole_eV": null, "alignment": null}, "standard_errors": {"valence_offset_eV": null, "conduction_offset_eV": null, "work_of_separation_J_per_m2": null, "shortest_distance_across_A": null, "interface_dipole_eV": null}, "definitions": {"valence_offset_eV": "The film's valence edge less the substrate's.", "conduction_offset_eV": "The film's conduction edge less the substrate's.", "work_of_separation_J_per_m2": "The energy to part the interface into two relaxed slabs, with the film still strained.", "shortest_distance_across_A": "The shortest distance between an atom of the substrate and one of the film.", "interface_dipole_eV": "How far joining raises the film's levels against the substrate's, from where a common vacuum level puts them.", "standard_errors": "Rough allowances for tied endings or joined cells, a field in a slab, charge in r²SCAN's bands or a semimetal's gap on the k-mesh. They aren't statistical, and leave out the method's own error."}, "search": ["ZnGa₂O₄ ends, before relaxing and in one cell of its face, in GaO₂, Zn at 1.1 Å, Ga₂O₄ at 2.2 Å (the cut goes through a plane of Ga₂O₄, and leaves it partly filled, with GaO₂)", "FeSe₂ ends, before relaxing and in one cell of its face, in Se₂, Fe₂ at 0.6 Å, Se₂ at 1.2 Å, Se₂ at 2.9 Å"], "other_endings": null, "bonding": null, "structure": {"cell_A": [[5.885, 0.0, 0.0], [0.0, 5.885, 0.0], [0.0, 0.0, 56.0]], "symbols": "O Ga O Zn O O Ga Ga O O Zn O O Ga Ga O O Zn O O Ga Ga O O Zn O O Ga Ga O O Zn O O Ga Ga O O Zn O O Ga Ga O O Zn O O Ga Ga O O Zn O O Ga Ga O O Zn O Ga O Se Se Fe Fe Se Se Se Se Fe Fe Se Se Se Se Fe Fe Se Se Se Se Fe Fe Se Se Se Se Fe Fe Se Se Se Se Fe Fe Se Se Se Se Fe Fe Se Se Se Se Fe Fe Se Se", "substrate_atoms": 63, "positions_from_the_learned_potential_A": [[1.33, 3.34, 7.26], [5.81, 4.23, 7.73], [4.41, 5.25, 7.65], [2.41, 2.98, 8.73], [5.83, 1.24, 9.58], [0.04, 4.49, 9.67], [4.34, 5.88, 9.45], [1.34, 0.02, 9.9], [2.82, 4.59, 9.81], [2.85, 1.34, 9.67], [5.87, 2.82, 10.73], [1.6, 0.03, 11.77], [4.25, 0.01, 11.61], [2.97, 1.47, 11.76], [2.95, 4.43, 11.76], [4.27, 2.94, 11.85], [1.62, 2.93, 11.85], [5.8, 5.88, 12.81], [2.94, 4.28, 13.74], [2.94, 1.61, 13.74], [1.47, 2.94, 13.84], [4.41, 2.94, 13.84], [-0.0, 1.61, 13.93], [-0.0, 4.28, 13.93], [2.94, -0.0, 14.88], [4.55, 2.94, 15.82], [1.34, 2.94, 15.82], [-0.0, 4.41, 15.92], [-0.0, 1.47, 15.92], [1.34, -0.0, 16.01], [4.55, -0.0, 16.01], [2.94, 2.94, 16.96], [-0.0, 1.34, 17.9], [-0.0, 4.55, 17.9], [4.41, -0.0, 18.0], [1.47, -0.0, 18.0], [2.94, 4.55, 18.09], [2.94, 1.34, 18.09], [0.0, 2.94, 19.04], [1.61, -0.0, 19.99], [4.28, -0.0, 19.99], [2.94, 1.47, 20.08], [2.94, 4.41, 20.08], [4.28, 2.94, 20.18], [1.61, 2.94, 20.18], [0.0, 5.83, 21.1], [2.95, 4.26, 22.07], [2.95, 1.63, 22.08], [1.45, 2.97, 22.15], [4.43, 2.95, 22.13], [5.88, 1.59, 22.2], [5.86, 4.26, 22.31], [3.09, 5.88, 23.12], [4.57, 2.88, 24.22], [1.28, 2.87, 24.14], [5.83, 4.39, 24.4], [0.01, 1.36, 24.11], [1.42, 5.85, 24.24], [4.61, 5.88, 24.35], [2.93, 2.56, 25.12], [0.46, 4.53, 26.28], [1.96, 5.55, 26.04], [2.25, 1.41, 26.44], [0.59, 5.64, 48.74], [1.96, 2.7, 48.74], [2.65, 4.8, 48.02], [5.78, 1.86, 48.02], [4.9, 4.04, 47.65], [3.53, 1.1, 47.65], [0.59, 1.78, 45.9], [1.96, 4.72, 45.89], [2.74, 0.96, 45.34], [5.69, 3.91, 45.34], [4.91, 0.17, 44.72], [3.53, 3.11, 44.72], [0.57, 3.89, 43.09], [1.98, 0.95, 43.09], [2.75, 3.09, 42.48], [5.69, 0.15, 42.48], [4.92, 2.3, 41.87], [3.52, 5.24, 41.87], [0.57, 0.11, 40.23], [1.98, 3.06, 40.23], [2.75, 5.21, 39.62], [5.69, 2.26, 39.62], [4.92, 4.41, 39.01], [3.52, 1.47, 39.01], [0.57, 2.23, 37.37], [1.98, 5.17, 37.37], [2.75, 1.44, 36.76], [5.69, 4.38, 36.76], [4.92, 0.64, 36.15], [3.52, 3.59, 36.15], [0.57, 4.34, 34.51], [1.98, 1.4, 34.51], [2.75, 3.55, 33.9], [5.69, 0.61, 33.9], [4.92, 2.75, 33.29], [3.52, 5.7, 33.29], [0.57, 0.59, 31.65], [1.98, 3.52, 31.66], [2.75, 5.67, 31.05], [5.69, 2.74, 31.04], [4.92, 4.89, 30.4], [3.53, 1.96, 30.44], [0.56, 2.68, 28.77], [1.96, 5.66, 28.88], [2.79, 1.88, 28.21], [5.67, 4.87, 28.12], [4.99, 1.18, 27.52], [3.54, 4.07, 27.48]], "relaxed_positions_A": [[1.33, 3.34, 7.26], [5.81, 4.23, 7.73], [4.41, 5.25, 7.65], [2.41, 2.98, 8.73], [5.83, 1.24, 9.58], [0.04, 4.49, 9.67], [4.34, 5.88, 9.45], [1.34, 0.02, 9.9], [2.82, 4.59, 9.81], [2.85, 1.34, 9.67], [5.87, 2.82, 10.73], [1.6, 0.03, 11.77], [4.25, 0.01, 11.61], [2.97, 1.47, 11.76], [2.95, 4.43, 11.76], [4.27, 2.94, 11.85], [1.62, 2.93, 11.85], [5.8, 5.88, 12.81], [2.94, 4.28, 13.74], [2.94, 1.61, 13.74], [1.47, 2.94, 13.84], [4.41, 2.94, 13.84], [0.0, 1.61, 13.93], [0.0, 4.28, 13.93], [2.94, 0.0, 14.88], [4.55, 2.94, 15.82], [1.34, 2.94, 15.82], [0.0, 4.41, 15.92], [0.0, 1.47, 15.92], [1.34, 0.0, 16.01], [4.55, 0.0, 16.01], [2.94, 2.94, 16.96], [0.0, 1.34, 17.9], [0.0, 4.55, 17.9], [4.41, 0.0, 18.0], [1.47, 0.0, 18.0], [2.94, 4.55, 18.09], [2.94, 1.34, 18.09], [0.0, 2.94, 19.04], [1.61, 0.0, 19.99], [4.28, 0.0, 19.99], [2.94, 1.47, 20.08], [2.94, 4.41, 20.08], [4.28, 2.94, 20.18], [1.61, 2.94, 20.18], [0.0, 5.83, 21.12], [2.95, 4.27, 22.06], [2.95, 1.63, 22.07], [1.45, 2.96, 22.16], [4.43, 2.95, 22.15], [5.88, 1.59, 22.2], [5.87, 4.25, 22.29], [3.08, 5.88, 23.14], [4.56, 2.87, 24.2], [1.29, 2.87, 24.14], [5.83, 4.37, 24.43], [0.01, 1.36, 24.11], [1.42, 5.84, 24.24], [4.63, 5.87, 24.32], [2.94, 2.6, 25.18], [0.45, 4.52, 26.29], [1.93, 5.56, 26.06], [2.21, 1.42, 26.44], [0.57, 5.68, 48.74], [1.94, 2.74, 48.74], [2.63, 4.84, 48.02], [5.76, 1.9, 48.02], [4.88, 4.08, 47.66], [3.51, 1.14, 47.66], [0.56, 1.82, 45.9], [1.94, 4.76, 45.9], [2.72, 1.0, 45.34], [5.67, 3.95, 45.34], [4.89, 0.21, 44.73], [3.51, 3.15, 44.73], [0.55, 3.93, 43.1], [1.96, 0.99, 43.1], [2.73, 3.13, 42.48], [5.67, 0.19, 42.49], [4.9, 2.34, 41.87], [3.5, 5.28, 41.87], [0.55, 0.16, 40.24], [1.96, 3.1, 40.24], [2.73, 5.25, 39.62], [5.67, 2.3, 39.63], [4.9, 4.45, 39.01], [3.5, 1.51, 39.01], [0.55, 2.27, 37.38], [1.96, 5.21, 37.38], [2.73, 1.48, 36.76], [5.67, 4.42, 36.77], [4.9, 0.68, 36.15], [3.5, 3.63, 36.15], [0.55, 4.38, 34.52], [1.96, 1.44, 34.52], [2.73, 3.59, 33.9], [5.67, 0.65, 33.91], [4.9, 2.79, 33.29], [3.5, 5.74, 33.29], [0.55, 0.62, 31.66], [1.96, 3.55, 31.66], [2.73, 5.69, 31.05], [5.67, 2.76, 31.04], [4.9, 4.9, 30.41], [3.5, 1.98, 30.43], [0.53, 2.69, 28.77], [1.92, 5.68, 28.89], [2.76, 1.88, 28.24], [5.66, 4.88, 28.16], [4.95, 1.16, 27.53], [3.52, 4.06, 27.48]], "largest_force_eV_per_A": 0.073}, "notes_on_the_results": {"warnings": ["ZnGa₂O₄'s bare levels, and so the dipole, are those of its partly filled plane, and may be far from a real surface's. So may the line-up, where the crystals hardly bond.", "Alone, the slab of ZnGa₂O₄ has rearranged, moving an atom of O by 2.9 Å. Its bare levels are that slab's, and the work is measured against it.", "The method joins the film to the table's slab again only where under 0.5 J/m² of work is left, so this joined cell is the search's own, and may not be the lowest. A lower one would have a higher work, and could have another line-up and dipole.", "The comparison with measurements had each search's own bare slabs and joined cell, so it doesn't test a work that is found this way.", "The comparison with measurements had no search of the whole zone, and took every spin–orbit shift from r²SCAN, so it doesn't test how the edges of FeSe₂ are found here.", "Another pair of endings ties with the first, in this ranking or in the potential's alone, so its values could have come first."], "why_null": "Values of valence_offset_eV, conduction_offset_eV, work_of_separation_J_per_m2, shortest_distance_across_A, interface_dipole_eV, alignment, other_endings and bonding that aren't known to be sound are left out."}, "run_times": ["structure search with the learned potential PET-MAD and D3 (111 atoms): 330 s on 16 vCPUs (AMD EPYC).", "r²SCAN+rVV10 potentials and edges of a bulk crystal in our DFT code, 2 runs (6 to 14 atoms): 4 to 6 s each on 16 vCPUs (AMD EPYC).", "HSE06 band edges of a bulk crystal in our DFT code, 2 runs (6 to 14 atoms): 12 to 18 s each on 16 vCPUs (AMD EPYC, Intel Xeon).", "r²SCAN+rVV10 relaxation of a slab in our DFT code, 5 runs (48 to 111 atoms): 77 to 1,134 s each on 16 vCPUs (Intel Xeon).", "r²SCAN+rVV10 single point of a slab in our DFT code, 5 runs (48 to 111 atoms): 36 to 182 s each on 16 vCPUs (Intel Xeon).", "r²SCAN+rVV10 single point of the table's slab in our DFT code (63 atoms): 33 s on 16 vCPUs (Intel Xeon).", "HSE06 band edges of ZnGa₂O₄, at listed points and over the zone, in our DFT code (14 atoms): 19 s on 16 vCPUs (AMD EPYC).", "HSE06 band edges of FeSe₂, at listed points and over the zone, in our DFT code (6 atoms): 11 s on 16 vCPUs (AMD EPYC)."]}